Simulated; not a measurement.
{"title": "Ordered monolayers of R–PO(OH)₂ (R = dodecyl) on bare Rh(111)", "method": "Plane-wave PAW DFT in VASP 6.6.1, at 0 K with no vibrations. rev-vdW-DF2 relaxed the structures, and r²SCAN+rVV10, optB88-vdW and BEEF-vdW are single points on those. The three vdW-DFs use VASP's recommended PAW datasets at 500 eV, and r²SCAN+rVV10 harder ones at 600 eV. The single points have real-space projectors, a dipole correction and on a metal a finer mesh of k-points than the relaxations. Smearing is Gaussian, of 0.15 eV on a metal and otherwise 0.03, and energies are extrapolated to none. At each density, rigid molecules with extended chains were packed from random starts, the learned potential PET-MAD-S with D3 relaxed and varied the best of those, and DFT relaxed the lowest few. The free molecule is the lowest of up to four conformers, with its chain extended.", "known_errors": "This kind of calculation missed our marks against measured monolayers, each of which was compared at its measured density, or else at the one with the lowest energy per molecule. For 33 layers the change of work function was off by 0.5 to 0.6 eV (69 to 87%, by the functional), mostly too negative, which is about as poor as guessing one value. Only 8 of those were measured from a clean face, and there rev-vdW-DF2 was off by 0.4 eV (56%). The tilts of 22 were off by 23° (109%), mostly too large. The thicknesses of 13 were off by 18%, and the densities of 18 by 19%, both mostly too small. The energies are unchecked. A second, harder search of 55 random layers found a packing over 0.1 eV lower for 3 of them, by up to 0.3 eV (16%). It moved their changes of work function, which depend strongly on the packing, by about 0.14 eV (12%) on average, and by up to 1.6 eV. Finer k-points moved 16 layers' energies by at most 0.02 eV (0.3% on average). The layer is a perfect crystal with at most three molecules in its cell, on a flat face. So small a cell can space the heads unevenly, which overstates a layer's crowding. A real layer has disordered chains, domains and pinholes, and may rebuild the face, as thiolates do on Cu, Ag and Au by binding adatoms. The search started from the stated form of the head, with acidic protons free to move, so another form may be lower. No barrier to forming the layer, or to its falling apart, was calculated. The energies leave out the entropy that a gas loses on binding, and any solvent, so they don't by themselves say which density forms. ", "face": {"name": "bare Rh(111)", "made": "The slab was cut from the bulk crystal, with 4 atomic layers. The lowest 2 are held at the bulk's places. It keeps the lattice constants of r²SCAN+rVV10, and was relaxed again in each layer's own cell.", "caveat": "In r²SCAN+rVV10 this slab is slightly lower with weak magnetic moments, which are probably an artefact of the functional."}, "molecule": {"formula": "C₁₂H₂₇O₃P", "smiles": "OP(=O)(O)CCCCCCCCCCCC", "R": "dodecyl"}, "equation": "R–PO(OH)₂ → RPO₃* + H₂", "notation": "* marks what is on the face, and a negative energy is downhill from the clean face and the gas. A tilt is from the face's normal, and the thickness runs from the clean face's highest atom to each molecule's highest, both other than H, and is averaged over the cell's molecules. The change of work function is that of the vacuum level over the face, against that under the slab.", "layers": [{"molecules_per_nm²": 4.6, "area_per_molecule_Å²": 21.7, "molecules_in_the_cell": 2, "k_points": "5×9", "energy_of_the_equation_per_molecule_eV": {"rev-vdW-DF2": -1.7, "r²SCAN+rVV10": -1.96, "optB88-vdW": -2.22, "BEEF-vdW": -0.85}, "energy_per_area_in_rev-vdW-DF2_eV_per_nm²": -7.8, "change_of_work_function_eV": {"rev-vdW-DF2": -1.15, "r²SCAN+rVV10": -0.93, "optB88-vdW": -1.07, "BEEF-vdW": -0.88}, "work_function_of_the_clean_slab_eV": {"rev-vdW-DF2": 5.46, "r²SCAN+rVV10": 5.25, "optB88-vdW": 5.47, "BEEF-vdW": 5.36}, "tilt_of_each_tail_degrees": [40, 37], "thickness_Å": 15.0, "gauche_bonds_within_the_cell's_tails": 0, "each_molecule's_bonds_to_the_face_Å": ["O–Rh 2.01, O–Rh 2.03, O–Rh 2.03", "O–Rh 2.03, O–Rh 2.04, O–Rh 2.04"], "packings_relaxed_with_the_potential": 80, "DFT's_other_packings_above_it_eV_per_molecule": [0.0, 0.08]}, {"molecules_per_nm²": 4.02, "area_per_molecule_Å²": 24.9, "molecules_in_the_cell": 1, "k_points": "9×9", "energy_of_the_equation_per_molecule_eV": {"rev-vdW-DF2": -1.76, "r²SCAN+rVV10": -2.02, "optB88-vdW": -2.27, "BEEF-vdW": -1.11}, "energy_per_area_in_rev-vdW-DF2_eV_per_nm²": -7.1, "change_of_work_function_eV": {"rev-vdW-DF2": -1.13, "r²SCAN+rVV10": -0.93, "optB88-vdW": -1.06, "BEEF-vdW": -0.85}, "work_function_of_the_clean_slab_eV": {"rev-vdW-DF2": 5.47, "r²SCAN+rVV10": 5.24, "optB88-vdW": 5.46, "BEEF-vdW": 5.36}, "tilt_of_each_tail_degrees": [45], "thickness_Å": 14.0, "gauche_bonds_within_the_cell's_tails": 0, "each_molecule's_bonds_to_the_face_Å": ["O–Rh 2.02, O–Rh 2.05, O–Rh 2.06"], "packings_relaxed_with_the_potential": 80, "DFT's_other_packings_above_it_eV_per_molecule": [0.01, 0.04]}, {"molecules_per_nm²": 3.22, "area_per_molecule_Å²": 31.1, "molecules_in_the_cell": 1, "k_points": "6×9", "energy_of_the_equation_per_molecule_eV": {"rev-vdW-DF2": -1.69, "r²SCAN+rVV10": -1.96, "optB88-vdW": -2.2, "BEEF-vdW": -1.02}, "energy_per_area_in_rev-vdW-DF2_eV_per_nm²": -5.4, "change_of_work_function_eV": {"rev-vdW-DF2": -0.83, "r²SCAN+rVV10": -0.67, "optB88-vdW": -0.78, "BEEF-vdW": -0.59}, "work_function_of_the_clean_slab_eV": {"rev-vdW-DF2": 5.46, "r²SCAN+rVV10": 5.26, "optB88-vdW": 5.47, "BEEF-vdW": 5.37}, "tilt_of_each_tail_degrees": [57], "thickness_Å": 11.8, "gauche_bonds_within_the_cell's_tails": 0, "each_molecule's_bonds_to_the_face_Å": ["O–Rh 2.03, O–Rh 2.05, O–Rh 2.06"], "packings_relaxed_with_the_potential": 80, "DFT's_other_packings_above_it_eV_per_molecule": [0.06, 0.07]}], "between_the_densities": {"molecules_per_nm²_with_the_lowest_energy_per_molecule": {"rev-vdW-DF2": 4.02, "r²SCAN+rVV10": 4.02, "optB88-vdW": 4.02, "BEEF-vdW": 4.02}, "one_density_is_within_0.05_eV_of_the_lowest_in_every_method": true, "energy_of_each_added_molecule_eV": {"from 3.22 to 4.02 per nm²": {"rev-vdW-DF2": -2.0, "r²SCAN+rVV10": -2.3, "optB88-vdW": -2.6, "BEEF-vdW": -1.5}, "from 4.02 to 4.60 per nm²": {"rev-vdW-DF2": -1.3, "r²SCAN+rVV10": -1.5, "optB88-vdW": -1.9, "BEEF-vdW": 1.0}}, "note": "An added molecule's energy is a small difference between two layers, which magnifies their errors several times."}, "structure_of_one_layer": {"molecules_per_nm²": 4.6, "cell_Å": [[-6.696, -6.959, 0.0], [4.018, -2.32, 0.0], [0.0, 0.0, 42.0]], "atoms_Å": ["Rh 2.68 -3.09 1.00 held", "Rh 0.00 -1.55 3.19 held", "Rh 1.35 -2.31 5.38", "Rh 2.65 -3.11 7.56", "Rh 0.00 -3.09 1.00 held", "Rh 1.34 -3.87 3.19 held", "Rh -1.34 -2.31 5.37", "Rh 0.00 -3.09 7.50", "Rh -2.68 -7.73 1.00 held", "Rh -5.36 -6.19 3.19 held", "Rh -4.01 -6.96 5.41", "Rh -2.68 -7.73 7.57", "Rh 1.34 -0.77 1.00 held", "Rh 2.68 -1.55 3.19 held", "Rh 0.01 0.00 5.38", "Rh 1.35 -0.79 7.56", "Rh -1.34 -5.41 1.00 held", "Rh 0.00 -6.19 3.19 held", "Rh -2.68 -4.65 5.37", "Rh -1.32 -5.41 7.52", "Rh -4.02 -5.41 1.00 held", "Rh -2.68 -6.19 3.19 held", "Rh -1.34 -6.97 5.40", "Rh -4.03 -5.42 7.56", "Rh -2.68 -3.09 1.00 held", "Rh -1.34 -3.87 3.19 held", "Rh 0.00 -4.65 5.37", "Rh -2.67 -3.06 7.54", "O 0.11 -7.67 9.59", "P 1.39 -6.91 10.03", "O 2.68 -7.61 9.52", "O 1.39 -5.42 9.57", "C 1.53 -6.95 11.82", "C 2.85 -6.32 12.28", "C 3.14 -6.65 13.74", "C 4.48 -6.11 14.22", "C 4.78 -6.48 15.67", "C 6.13 -5.98 16.17", "C 6.39 -6.35 17.62", "C 7.74 -5.85 18.15", "C 7.99 -6.24 19.61", "C 9.32 -5.74 20.16", "C 9.56 -6.16 21.61", "C 10.88 -5.63 22.17", "H 0.65 -6.45 12.26", "H 1.48 -8.02 12.09", "H 2.79 -5.23 12.13", "H 3.67 -6.68 11.64", "H 3.12 -7.75 13.87", "H 2.33 -6.26 14.39", "H 5.29 -6.49 13.56", "H 4.50 -5.01 14.11", "H 4.73 -7.59 15.78", "H 3.97 -6.09 16.32", "H 6.17 -4.88 16.06", "H 6.94 -6.38 15.53", "H 6.34 -7.45 17.73", "H 5.58 -5.96 18.26", "H 8.56 -6.24 17.51", "H 7.78 -4.75 18.05", "H 7.95 -7.35 19.69", "H 7.16 -5.87 20.23", "H 10.15 -6.10 19.53", "H 9.35 -4.63 20.08", "H 8.72 -5.81 22.24", "H 9.54 -7.26 21.67", "H 11.06 -5.98 23.20", "H 11.74 -5.95 21.55", "H 10.89 -4.53 22.19", "O -3.99 -10.08 9.60", "P -2.71 -9.33 10.08", "O -1.46 -10.11 9.59", "O -2.68 -7.85 9.61", "C -2.70 -9.38 11.89", "C -1.46 -8.74 12.53", "C -1.36 -9.00 14.04", "C -0.09 -8.44 14.67", "C 0.08 -8.77 16.16", "C 1.39 -8.24 16.74", "C 1.62 -8.60 18.21", "C 2.94 -8.09 18.77", "C 3.18 -8.46 20.23", "C 4.50 -7.94 20.80", "C 4.73 -8.35 22.26", "C 6.04 -7.81 22.84", "H -3.63 -8.92 12.25", "H -2.74 -10.46 12.14", "H -1.46 -7.65 12.32", "H -0.56 -9.13 12.02", "H -1.39 -10.10 14.21", "H -2.26 -8.59 14.55", "H 0.79 -8.83 14.13", "H -0.06 -7.34 14.54", "H 0.04 -9.87 16.30", "H -0.78 -8.36 16.74", "H 1.43 -7.14 16.63", "H 2.24 -8.63 16.14", "H 1.58 -9.70 18.33", "H 0.78 -8.21 18.82", "H 3.78 -8.47 18.15", "H 2.98 -6.98 18.67", "H 3.15 -9.57 20.34", "H 2.34 -8.09 20.85", "H 5.34 -8.31 20.18", "H 4.52 -6.84 20.72", "H 3.88 -8.01 22.88", "H 4.73 -9.45 22.33", "H 6.21 -8.17 23.86", "H 6.90 -8.11 22.22", "H 6.03 -6.70 22.87"]}, "run_times": ["rev-vdW-DF2 relaxation of a molecule in VASP, with the learned potential PET-MAD-S choosing the steps, 4 runs (43 atoms): 391 to 605 s each on 32 vCPUs (AMD EPYC, Intel Xeon).", "single points of a molecule in VASP, in rev-vdW-DF2, optB88-vdW, BEEF-vdW (43 atoms): 412 s on 32 vCPUs (AMD EPYC).", "single points of a molecule in VASP, in r²SCAN+rVV10 (43 atoms): 683 s on 32 vCPUs (AMD EPYC).", "rev-vdW-DF2 relaxation of a molecule in VASP, with the learned potential PET-MAD-S choosing the steps (2 atoms): 160 s on 8 vCPUs (AMD EPYC).", "single points of a molecule in VASP, in rev-vdW-DF2, optB88-vdW, BEEF-vdW (2 atoms): 206 s on 8 vCPUs (AMD EPYC).", "single points of a molecule in VASP, in r²SCAN+rVV10 (2 atoms): 183 s on 8 vCPUs (AMD EPYC).", "search over packings with the learned potential PET-MAD-S and D3 (110 atoms): 654 s on 32 vCPUs (AMD EPYC).", "rev-vdW-DF2 relaxation in VASP, with the learned potential PET-MAD-S choosing the steps, 9 runs (57 to 110 atoms): 685 to 3,952 s each on 32 vCPUs (AMD EPYC).", "rev-vdW-DF2 relaxation in VASP, with the learned potential PET-MAD-S choosing the steps, 7 runs (16 to 28 atoms): 943 to 4,140 s each on 16 vCPUs (AMD EPYC, Intel Xeon).", "single points in VASP, in rev-vdW-DF2, optB88-vdW, BEEF-vdW, 4 runs (57 to 110 atoms): 2,779 to 6,331 s each on 32 vCPUs (AMD EPYC).", "single points in VASP, in r²SCAN+rVV10, 6 runs (16 to 110 atoms): 3,067 to 14,069 s each on 32 vCPUs (AMD EPYC, Intel Xeon).", "single points in VASP, in rev-vdW-DF2, with spin, 3 runs (57 to 110 atoms): 1,065 to 2,181 s each on 32 vCPUs (AMD EPYC, Intel Xeon).", "single points in VASP, in rev-vdW-DF2, optB88-vdW, BEEF-vdW, 4 runs (16 to 28 atoms): 2,597 to 6,991 s each on 16 vCPUs (AMD EPYC, Intel Xeon).", "search over packings with the learned potential PET-MAD-S and D3, 2 runs (57 to 61 atoms): 274 to 387 s each on 16 vCPUs (AMD EPYC)."]}